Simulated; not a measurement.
{"material": "P-6m2 WC(10-10) on Im-3 IrP₃(100)", "family": "metals on semiconductors and insulators", "design": {"substrate": "IrP3", "film": "WC", "fit": 1}, "method": "One abrupt interface between two stoichiometric slabs in vacuum, at 0 K, with the film strained to the substrate. Indices are on the axes of each space group's standard setting. Each crystal was relaxed beforehand in r²SCAN+rVV10 in VASP. The learned potential PET-MAD ranked its faces and endings, and with D3 chose the arrangement, and but for magnetic metals and some other magnets set the film's thinning and inner displacements and each slab's far face, which DFT holds as they are. r²SCAN+rVV10 in our DFT code (PAW, 480 eV, dipole correction) relaxed up to 6 Å on each side of the interface, and the same atoms of each slab alone, for up to three pairs of endings. The values are those of the pair with the highest work of separation less the cost of its two cuts, which is the potential's less what the bare slabs gain in DFT. Band edges are those of the unstrained bulk crystals in HSE06, plus any spin–orbit shift from r²SCAN in VASP, lined up by the atoms' potentials in each slab's middle, and followed to the interface along any field there.", "check_against_measurements": {"summary": "The barriers were compared with published measurements on 249 pairs, whatever face was measured and with a pair's two barriers related by its measured gap, and were 0.45 eV off for electrons and 0.53 for holes (root mean square), with the largest misses on wide gaps. Their differences between two substrates under one metal beat predicting none, though for electrons only narrowly without the gaps of over 5 eV, but those between two metals on one substrate didn't: they were 0.44 eV off against 0.38, though 70% of those measured at 0.2 eV or more had the right sign. The works were compared with those of 62 pairs, mostly from liquid drops on ceramics or glass and then raised by 28% (the median by which the solid metals' calculated surface energies exceed their liquids' measured surface tensions), and were 0.76 J/m² too high on average, most of all on nitrides, SiC and diamond, and their differences were worse than predicting none (1.04 against 0.54 J/m²). The dipole is unchecked. Where two metals' barriers were calculated to differ by 0.65 eV or more, the measured difference was typically a third of that, so a ranking of metals is the calculation's, and may not hold in real contacts. The 25 electron barriers that were calculated at 0.6 eV or less, with 1.5 eV or more for holes, were 0.5 eV too low on average. About a fifth of the library was added after this comparison: most of its magnets, ordered alloys and semimetals, every crystal of over 24 atoms, and those with Pr, Nd or a noble gas. Eleven electron barriers with those metals, seven of them Cr's, were then 0.77 eV off, or 0.43 without Cr on BN, which was 2.2 eV too low. Three more were stopped unfinished.", "properties": {"electron barrier": {"bar": "missed, with an error in a change of substrate of 0.63 eV, against a bar of 0.40 and 1.31 for predicting no change", "least_change_taken_as_resolved": "0.65 eV"}, "hole barrier": {"bar": "missed, with an error in a change of substrate of 0.80 eV, against a bar of 0.40 and 1.71 for predicting no change", "least_change_taken_as_resolved": "0.8 eV"}}, "failed": {"a barrier's change between two metals on one substrate": "an error of 0.44 eV, against a bar of 0.40 and 0.38 for predicting no change", "work of separation": "an error in a change of 1.04 J/m², against a bar of 0.45 and 0.54 for predicting no change"}}, "known_limit": "Against measurements of liquid metals on crystals with a gap, this method's works of separation did worse than predicting no change. They are those of ideal, clean faces, and can be many times the measured ones, above all on diamond, SiC and nitrides.", "warnings": ["Nothing tests how far the two crystals would react in time, or whether this interface could be grown. Other faces, endings or oxygen contents can give very different values."], "caution": "Some of these results are doubtful; see the notes after them.", "substrate": {"formula": "IrP3", "space_group": "Im-3", "lattice_lengths_A": [8.019, 8.019, 8.019], "face": "(100)", "cells_in_the_ending": 1, "outer_planes_before_relaxing": "P₂, P₄ at 1.1 Å, Ir₄ at 2.0 Å, P₄ at 2.9 Å (the cut goes through a plane of P₄, and leaves it partly filled, with P₂)", "on_the_relaxed_bare_face": "each element's outermost atom lies at a depth of 0.0 Å for P and 1.4 Å for Ir", "hse06_gap_eV": 0.7, "r2scan_rvv10_gap_without_spin_orbit_coupling_eV": 0.28, "spin_orbit_coupling_included": true, "bare_ionisation_energy_eV": 4.96, "bare_electron_affinity_eV": 4.26}, "film": {"formula": "WC", "space_group": "P-6m2", "lattice_lengths_A": [2.905, 2.905, 2.833], "face": "(10-10)", "cells_in_the_ending": 1, "outer_planes_before_relaxing": "C, W at 0.8 Å, C at 2.5 Å", "on_the_relaxed_bare_face": "each element's outermost atom lies at a depth of 0.0 Å for C and 0.6 Å for W", "note": "The lattice lengths are the unstrained crystal's, and the bare levels the strained film's.", "bare_work_function_eV": 5.55}, "fit": "8 cells of WC(10-10) on 1 of IrP₃(100), with [1-21-3] along [001], in 64.3 Å² and 176 atoms; the film is strained by +0.1% and −2.4% in the plane and +0.7% along its normal", "values": {"electron_barrier_eV": 0.93, "hole_barrier_eV": -0.24, "work_of_separation_J_per_m2": 3.01, "shortest_distance_across_A": 1.75, "interface_dipole_eV": 0.35}, "standard_errors": {"electron_barrier_eV": 0.24, "hole_barrier_eV": 0.24, "interface_dipole_eV": 0.24}, "definitions": {"electron_barrier_eV": "The substrate's conduction edge less the Fermi level.", "hole_barrier_eV": "The Fermi level less the substrate's valence edge.", "work_of_separation_J_per_m2": "The energy to part the interface into two relaxed slabs, with the film still strained.", "shortest_distance_across_A": "The shortest distance between an atom of the substrate and one of the film.", "interface_dipole_eV": "How far joining raises the film's levels against the substrate's, from where a common vacuum level puts them.", "standard_errors": "Rough allowances for tied endings, a field in a slab, charge in r²SCAN's bands or a semimetal's gap on the k-mesh. They aren't statistical, and leave out the method's own error."}, "search": ["the learned potential PET-MAD, with D3's dispersion, relaxed 32 placings, and has a work of separation of 2.61 J/m² for this one", "IrP₃ ends, before relaxing and in one cell of its face, in P₂, P₄ at 1.1 Å, Ir₄ at 2.0 Å, P₄ at 2.9 Å (the cut goes through a plane of P₄, and leaves it partly filled, with P₂)", "WC ends, before relaxing and in one cell of its face, in C, W at 0.8 Å, C at 2.5 Å"], "other_endings": [], "bonding": "shortest distance across 1.75 Å (C–P, the film's atom first); contacts within 1.17 times their covalent radii and 0.7 Å of both atoms' shortest: C–P 10.9 per nm² at 1.75–1.87 Å, W–P 1.6 per nm² at 2.49 Å", "structure": {"cell_A": [[8.019, 0.0, 0.0], [0.0, 8.019, 0.0], [0.0, 0.0, 50.4]], "symbols": "P P P P P P Ir Ir Ir Ir P P P P P P P P P P P P Ir Ir Ir Ir P P P P P P P P P P P P Ir Ir Ir Ir P P P P P P P P P P P P Ir Ir Ir Ir P P P P P P P P P P P P Ir Ir Ir Ir P P P P P P P P P P P P Ir Ir Ir Ir P P P P P P W C W C W C W C W C W C W C W C W C W C W C W C W C W C W C W C W C W C W C W C W C W C W C W C W C W C W C W C W C W C W C W C W C W C W C W C W C W C W C W C", "substrate_atoms": 96, "positions_from_the_learned_potential_A": [[8.01, 2.87, 7.62], [8.02, 5.14, 7.62], [2.93, 0.0, 8.29], [5.08, 0.0, 8.29], [4.0, 5.03, 8.54], [4.0, 2.99, 8.54], [1.95, 6.0, 9.06], [6.06, 2.01, 9.06], [6.06, 6.01, 9.06], [1.95, 2.02, 9.06], [8.02, 6.93, 9.89], [8.02, 1.09, 9.89], [1.13, 4.01, 9.93], [6.88, 4.01, 9.93], [2.89, 6.84, 11.0], [5.13, 1.18, 11.0], [5.13, 6.84, 11.0], [2.88, 1.18, 11.0], [6.85, 4.01, 12.15], [1.17, 4.01, 12.15], [0.0, 1.12, 12.22], [0.0, 6.91, 12.22], [6.01, 2.0, 13.02], [2.0, 6.01, 13.02], [2.0, 2.0, 13.02], [6.01, 6.01, 13.02], [4.01, 2.89, 13.86], [4.01, 5.12, 13.86], [5.18, 0.0, 13.91], [2.84, 0.0, 13.91], [6.9, 2.84, 15.03], [1.12, 5.18, 15.03], [1.12, 2.84, 15.03], [6.9, 5.18, 15.03], [2.84, 0.0, 16.14], [5.18, 0.0, 16.14], [4.01, 5.12, 16.2], [4.01, 2.89, 16.2], [2.0, 6.01, 17.03], [6.01, 2.0, 17.03], [6.01, 6.01, 17.03], [2.0, 2.0, 17.03], [0.0, 6.9, 17.87], [0.0, 1.12, 17.87], [1.17, 4.01, 17.92], [6.85, 4.01, 17.92], [2.89, 6.85, 19.04], [5.12, 1.17, 19.04], [5.12, 6.85, 19.04], [2.89, 1.17, 19.04], [6.85, 4.01, 20.15], [1.17, 4.01, 20.15], [0.0, 1.12, 20.21], [0.0, 6.9, 20.21], [6.01, 2.0, 21.04], [2.0, 6.01, 21.04], [2.0, 2.0, 21.04], [6.01, 6.01, 21.04], [4.01, 2.89, 21.88], [4.01, 5.12, 21.88], [5.18, 0.0, 21.93], [2.84, 0.0, 21.93], [6.9, 2.84, 23.05], [1.12, 5.18, 23.05], [1.12, 2.84, 23.05], [6.9, 5.18, 23.05], [2.84, 0.0, 24.16], [5.18, 0.0, 24.16], [4.01, 5.12, 24.22], [4.01, 2.89, 24.22], [2.0, 6.01, 25.05], [6.01, 2.0, 25.05], [6.01, 6.01, 25.05], [2.0, 2.0, 25.05], [8.02, 6.92, 25.82], [0.0, 1.13, 25.85], [1.17, 4.01, 25.91], [6.83, 4.01, 25.94], [2.91, 6.83, 27.09], [5.14, 1.18, 27.1], [5.11, 6.83, 27.09], [2.92, 1.15, 27.05], [6.83, 3.99, 28.17], [1.19, 4.04, 28.09], [8.01, 1.15, 28.17], [8.01, 6.97, 28.11], [5.98, 1.97, 29.04], [1.91, 6.06, 29.07], [2.0, 2.02, 29.0], [6.08, 6.05, 29.06], [4.03, 2.78, 30.06], [4.0, 5.26, 30.09], [5.55, 0.01, 30.13], [2.45, 0.02, 30.14], [7.95, 5.44, 30.38], [1.09, 2.94, 30.81], [3.99, 4.06, 42.78], [3.99, 2.05, 42.03], [4.99, 3.06, 40.32], [2.98, 3.05, 39.46], [3.99, 4.06, 37.78], [3.99, 2.05, 36.93], [4.99, 3.05, 35.24], [3.0, 3.05, 34.43], [3.99, 4.05, 32.69], [3.98, 2.12, 31.81], [8.0, 4.06, 42.78], [8.0, 2.05, 42.03], [0.98, 3.06, 40.32], [6.99, 3.05, 39.46], [8.0, 4.06, 37.78], [8.0, 2.05, 36.93], [0.99, 3.05, 35.27], [6.99, 3.05, 34.41], [7.96, 4.09, 32.77], [0.03, 2.1, 31.95], [1.98, 2.05, 42.78], [1.98, 0.05, 42.03], [2.98, 1.05, 40.32], [0.98, 1.05, 39.46], [1.98, 2.05, 37.78], [1.98, 0.05, 36.93], [3.01, 1.03, 35.24], [0.98, 1.03, 34.43], [2.0, 2.03, 32.84], [1.96, 0.05, 31.85], [3.99, 0.05, 42.78], [3.99, 6.06, 42.03], [4.99, 7.07, 40.32], [2.98, 7.06, 39.46], [3.99, 0.05, 37.78], [3.99, 6.06, 36.93], [4.99, 7.08, 35.22], [3.0, 7.06, 34.35], [4.0, 0.05, 32.53], [3.97, 5.98, 31.82], [5.99, 2.05, 42.78], [5.99, 0.05, 42.03], [6.99, 1.05, 40.32], [4.99, 1.05, 39.46], [5.99, 2.05, 37.78], [5.99, 0.05, 36.93], [6.99, 1.05, 35.24], [4.99, 1.05, 34.33], [6.01, 2.09, 32.66], [6.03, 0.05, 31.83], [8.0, 0.05, 42.78], [8.0, 6.06, 42.03], [0.98, 7.07, 40.32], [6.99, 7.06, 39.46], [8.0, 0.05, 37.78], [8.0, 6.06, 36.93], [0.99, 7.06, 35.24], [6.99, 7.07, 34.39], [8.0, 0.07, 32.7], [8.0, 6.1, 32.0], [1.98, 6.06, 42.78], [1.98, 4.06, 42.03], [2.98, 5.06, 40.32], [0.98, 5.06, 39.46], [1.98, 6.06, 37.78], [1.98, 4.05, 36.93], [2.99, 5.06, 35.24], [0.99, 5.07, 34.42], [1.99, 6.05, 32.71], [1.94, 3.98, 31.98], [5.99, 6.06, 42.78], [5.99, 4.06, 42.03], [6.99, 5.06, 40.32], [4.99, 5.06, 39.46], [5.99, 6.06, 37.78], [5.99, 4.05, 36.93], [6.99, 5.07, 35.25], [4.99, 5.06, 34.4], [5.98, 6.05, 32.73], [5.99, 4.07, 32.09]], "relaxed_positions_A": [[8.01, 2.87, 7.62], [8.02, 5.14, 7.62], [2.93, 0.0, 8.29], [5.08, 0.0, 8.29], [4.0, 5.03, 8.54], [4.0, 2.99, 8.54], [1.95, 6.0, 9.06], [6.06, 2.01, 9.06], [6.06, 6.01, 9.06], [1.95, 2.02, 9.06], [8.02, 6.93, 9.89], [8.02, 1.09, 9.89], [1.13, 4.01, 9.93], [6.88, 4.01, 9.93], [2.89, 6.84, 11.0], [5.13, 1.18, 11.0], [5.13, 6.84, 11.0], [2.88, 1.18, 11.0], [6.85, 4.01, 12.15], [1.17, 4.01, 12.15], [0.0, 1.12, 12.22], [0.0, 6.91, 12.22], [6.01, 2.0, 13.02], [2.0, 6.01, 13.02], [2.0, 2.0, 13.02], [6.01, 6.01, 13.02], [4.01, 2.89, 13.86], [4.01, 5.12, 13.86], [5.18, 0.0, 13.91], [2.84, 0.0, 13.91], [6.9, 2.84, 15.03], [1.12, 5.18, 15.03], [1.12, 2.84, 15.03], [6.9, 5.18, 15.03], [2.84, 0.0, 16.14], [5.18, 0.0, 16.14], [4.01, 5.12, 16.2], [4.01, 2.89, 16.2], [2.0, 6.01, 17.03], [6.01, 2.0, 17.03], [6.01, 6.01, 17.03], [2.0, 2.0, 17.03], [0.0, 6.9, 17.87], [0.0, 1.12, 17.87], [1.17, 4.01, 17.92], [6.85, 4.01, 17.92], [2.89, 6.85, 19.04], [5.12, 1.17, 19.04], [5.12, 6.85, 19.04], [2.89, 1.17, 19.04], [6.85, 4.01, 20.15], [1.17, 4.01, 20.15], [0.0, 1.12, 20.21], [0.0, 6.9, 20.21], [6.01, 2.0, 21.04], [2.0, 6.01, 21.04], [2.0, 2.0, 21.04], [6.01, 6.01, 21.04], [4.01, 2.89, 21.88], [4.01, 5.12, 21.88], [5.18, 0.0, 21.93], [2.84, 0.0, 21.93], [6.9, 2.84, 23.05], [1.12, 5.18, 23.05], [1.12, 2.84, 23.05], [6.9, 5.18, 23.05], [2.84, 0.0, 24.16], [5.18, 0.0, 24.16], [4.01, 5.12, 24.22], [4.01, 2.89, 24.22], [2.0, 6.01, 25.05], [6.01, 2.0, 25.05], [6.01, 6.01, 25.05], [2.0, 2.0, 25.05], [8.02, 6.92, 25.8], [-0.0, 1.13, 25.84], [1.16, 4.01, 25.91], [6.85, 4.01, 25.95], [2.91, 6.85, 27.09], [5.14, 1.17, 27.11], [5.12, 6.84, 27.1], [2.91, 1.16, 27.08], [6.83, 3.97, 28.2], [1.2, 4.03, 28.1], [8.0, 1.14, 28.16], [8.01, 6.94, 28.07], [6.0, 1.96, 29.08], [1.91, 6.06, 29.05], [1.99, 2.03, 29.02], [6.1, 6.02, 29.06], [4.02, 2.7, 30.1], [3.98, 5.31, 30.1], [5.62, -0.02, 30.17], [2.4, 0.01, 30.18], [8.0, 5.45, 30.36], [0.89, 3.06, 30.77], [3.95, 4.0, 42.79], [3.95, 1.99, 42.03], [4.95, 2.99, 40.33], [2.95, 2.99, 39.47], [3.95, 4.0, 37.79], [3.95, 1.99, 36.93], [4.95, 2.99, 35.26], [2.96, 2.99, 34.43], [3.96, 3.98, 32.74], [3.95, 2.05, 31.85], [7.96, 4.0, 42.79], [7.96, 1.99, 42.03], [0.94, 2.99, 40.33], [6.96, 2.99, 39.47], [7.96, 4.0, 37.79], [7.96, 1.99, 36.93], [0.95, 2.99, 35.29], [6.95, 2.98, 34.44], [7.93, 4.01, 32.86], [0.0, 2.04, 31.98], [1.95, 1.99, 42.79], [1.94, -0.01, 42.03], [2.95, 0.99, 40.33], [0.94, 0.99, 39.47], [1.95, 1.99, 37.79], [1.95, -0.02, 36.93], [2.96, 0.98, 35.25], [0.94, 0.98, 34.41], [1.96, 1.98, 32.82], [1.93, -0.01, 31.89], [3.95, -0.01, 42.79], [3.95, 6.0, 42.03], [4.95, 7.0, 40.33], [2.95, 7.0, 39.47], [3.95, -0.01, 37.79], [3.95, 6.0, 36.93], [4.95, 7.01, 35.24], [2.96, 7.01, 34.36], [3.96, -0.01, 32.61], [3.95, 5.93, 31.86], [5.96, 1.99, 42.79], [5.95, -0.01, 42.03], [6.96, 0.99, 40.33], [4.95, 0.99, 39.47], [5.96, 1.99, 37.79], [5.96, -0.02, 36.93], [6.96, 0.98, 35.25], [4.95, 0.99, 34.35], [5.98, 2.03, 32.7], [5.98, -0.03, 31.89], [7.96, -0.01, 42.79], [7.96, 6.0, 42.03], [0.94, 7.0, 40.33], [6.96, 7.0, 39.47], [7.96, -0.01, 37.79], [7.96, 6.0, 36.93], [0.95, 7.0, 35.25], [6.96, 7.01, 34.39], [7.97, 0.0, 32.72], [7.97, 6.0, 32.02], [1.95, 6.0, 42.79], [1.94, 4.0, 42.03], [2.95, 5.0, 40.33], [0.94, 5.0, 39.47], [1.95, 6.0, 37.79], [1.95, 3.99, 36.93], [2.95, 5.0, 35.26], [0.95, 5.01, 34.44], [1.95, 5.98, 32.73], [1.9, 3.93, 32.03], [5.96, 6.0, 42.79], [5.95, 4.0, 42.03], [6.96, 5.0, 40.33], [4.95, 5.0, 39.47], [5.96, 6.0, 37.79], [5.96, 3.99, 36.93], [6.95, 5.0, 35.28], [4.95, 5.0, 34.42], [5.94, 5.97, 32.75], [5.96, 4.01, 32.1]], "largest_force_eV_per_A": 0.059}, "notes_on_the_results": {"warnings": ["Alone, the slab of IrP₃ has states deep in its gap, as a face that isn't fully reconstructed does. Its bare levels, the dipole and the work may therefore be far from a real surface's, and so may the line-up where the crystals hardly bond.", "A negative barrier's size isn't reliable, since the edges were corrected after the charge had settled, and the k-mesh misses the band's extremum. It means that there is little or no barrier, and that the other is about the gap.", "The joined cell has rearranged, moving an atom of P in IrP₃ by 1.4 Å, and another search could end elsewhere.", "Alone, the slab of IrP₃ has rearranged, moving an atom of P by 1.3 Å. Its bare levels are that slab's, and the work is measured against it."]}, "run_times": ["structure search with the learned potential PET-MAD and D3 (176 atoms): 452 s on 16 vCPUs (AMD EPYC).", "r²SCAN+rVV10 potentials and edges of a bulk crystal in our DFT code (16 atoms): 5 s on 16 vCPUs (AMD EPYC).", "HSE06 band edges of a bulk crystal in our DFT code (16 atoms): 12 s on 16 vCPUs (AMD EPYC).", "r²SCAN+rVV10 relaxation of a slab in our DFT code, 3 runs (80 to 176 atoms): 47 to 538 s each on 16 vCPUs (AMD EPYC, Intel Xeon).", "r²SCAN+rVV10 single point of a slab in our DFT code, 3 runs (80 to 176 atoms): 60 to 394 s each on 16 vCPUs (AMD EPYC, Intel Xeon)."]}